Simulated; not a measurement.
{"material": "Pnma CoB(001) on P4₂/mnm MgF₂(110)", "family": "metals on semiconductors and insulators", "design": {"substrate": "MgF2", "film": "CoB", "fit": 1}, "method": "One abrupt interface between two stoichiometric slabs in vacuum, at 0 K, with the film strained to the substrate. Indices are on the axes of each space group's standard setting. Each crystal was relaxed beforehand in r²SCAN+rVV10 in VASP. The learned potential PET-MAD ranked its faces and endings, and with D3 chose the arrangement, and but for magnetic metals and some other magnets set the film's thinning and inner displacements and each slab's far face, which DFT holds as they are. r²SCAN+rVV10 in our DFT code (PAW, 480 eV, dipole correction) relaxed up to 6 Å on each side of the interface, and the same atoms of each slab alone, for up to three pairs of endings. The values are those of the pair with the highest work of separation less the cost of its two cuts, which is the potential's less what the bare slabs gain in DFT. Band edges are those of the unstrained bulk crystals in HSE06, plus any spin–orbit shift from r²SCAN in VASP, lined up by the atoms' potentials in each slab's middle, and followed to the interface along any field there.", "check_against_measurements": {"summary": "The barriers were compared with published measurements on 249 pairs, whatever face was measured and with a pair's two barriers related by its measured gap, and were 0.45 eV off for electrons and 0.53 for holes (root mean square), with the largest misses on wide gaps. Their differences between two substrates under one metal beat predicting none, though for electrons only narrowly without the gaps of over 5 eV, but those between two metals on one substrate didn't: they were 0.44 eV off against 0.38, though 70% of those measured at 0.2 eV or more had the right sign. The works were compared with those of 62 pairs, mostly from liquid drops on ceramics or glass and then raised by 28% (the median by which the solid metals' calculated surface energies exceed their liquids' measured surface tensions), and were 0.76 J/m² too high on average, most of all on nitrides, SiC and diamond, and their differences were worse than predicting none (1.04 against 0.54 J/m²). The dipole is unchecked. Where two metals' barriers were calculated to differ by 0.65 eV or more, the measured difference was typically a third of that, so a ranking of metals is the calculation's, and may not hold in real contacts. The 25 electron barriers that were calculated at 0.6 eV or less, with 1.5 eV or more for holes, were 0.5 eV too low on average. About a fifth of the library was added after this comparison: most of its magnets, ordered alloys and semimetals, every crystal of over 24 atoms, and those with Pr, Nd or a noble gas. Eleven electron barriers with those metals, seven of them Cr's, were then 0.77 eV off, or 0.43 without Cr on BN, which was 2.2 eV too low. Three more were stopped unfinished.", "properties": {"electron barrier": {"bar": "missed, with an error in a change of substrate of 0.63 eV, against a bar of 0.40 and 1.31 for predicting no change", "least_change_taken_as_resolved": "0.65 eV"}, "hole barrier": {"bar": "missed, with an error in a change of substrate of 0.80 eV, against a bar of 0.40 and 1.71 for predicting no change", "least_change_taken_as_resolved": "0.8 eV"}}, "failed": {"a barrier's change between two metals on one substrate": "an error of 0.44 eV, against a bar of 0.40 and 0.38 for predicting no change", "work of separation": "an error in a change of 1.04 J/m², against a bar of 0.45 and 0.54 for predicting no change"}}, "known_limit": "Against measurements of liquid metals on crystals with a gap, this method's works of separation did worse than predicting no change. They are those of ideal, clean faces, and can be many times the measured ones, above all on diamond, SiC and nitrides.", "warnings": ["Nothing tests how far the two crystals would react in time, or whether this interface could be grown. Other faces, endings or oxygen contents can give very different values."], "substrate": {"formula": "MgF2", "space_group": "P4_2/mnm", "lattice_lengths_A": [4.586, 4.586, 3.027], "face": "(110)", "cells_in_the_ending": 1, "outer_planes_before_relaxing": "F, Mg₂F₂ at 1.3 Å, F at 2.6 Å", "on_the_relaxed_bare_face": "each element's outermost atom lies at a depth of 0.0 Å for F and 1.1 Å for Mg", "hse06_gap_eV": 9.63, "r2scan_rvv10_gap_without_spin_orbit_coupling_eV": 8.14, "spin_orbit_coupling_included": false, "bare_ionisation_energy_eV": 11.39, "bare_electron_affinity_eV": 1.75}, "film": {"formula": "CoB", "space_group": "Pnma", "lattice_lengths_A": [5.106, 3.041, 3.88], "face": "(001)", "cells_in_the_ending": 1, "outer_planes_before_relaxing": "CoB, CoB at 1.0 Å, CoB at 1.9 Å, CoB at 2.9 Å", "on_the_relaxed_bare_face": "each element's outermost atom lies at a depth of 0.0 Å for Co and 0.1 Å for B", "note": "The lattice lengths are the unstrained crystal's, and the bare levels the strained film's.", "bare_work_function_eV": 4.85}, "fit": "4 cells of CoB(001) on 3 of MgF₂(110), with [010] along [001], in 58.9 Å² and 204 atoms; the film is strained by −0.5% and −4.7% in the plane and +2.2% along its normal", "values": {"electron_barrier_eV": 3.17, "hole_barrier_eV": 6.47, "work_of_separation_J_per_m2": 0.64, "shortest_distance_across_A": 1.97, "interface_dipole_eV": -0.07}, "standard_errors": {}, "definitions": {"electron_barrier_eV": "The substrate's conduction edge less the Fermi level.", "hole_barrier_eV": "The Fermi level less the substrate's valence edge.", "work_of_separation_J_per_m2": "The energy to part the interface into two relaxed slabs, with the film still strained.", "shortest_distance_across_A": "The shortest distance between an atom of the substrate and one of the film.", "interface_dipole_eV": "How far joining raises the film's levels against the substrate's, from where a common vacuum level puts them."}, "search": ["the learned potential PET-MAD, with D3's dispersion, relaxed 32 placings of 2 pairs of endings, and has a work of separation of 0.69 J/m² for this one", "MgF₂ ends, before relaxing and in one cell of its face, in F, Mg₂F₂ at 1.3 Å, F at 2.6 Å", "CoB ends, before relaxing and in one cell of its face, in CoB, CoB at 1.0 Å, CoB at 1.9 Å, CoB at 2.9 Å"], "other_endings": ["in the same DFT with CoB ending in another arrangement of the same planes, which ranks 0.28 J/m² behind: electron barrier 3.24 eV, hole barrier 6.40 eV, dipole +0.27 eV and work of separation 0.52 J/m², with a bare work function of 5.26 eV for CoB and Co–F nearest across (its joined cell's furthest atom, of B, moved 0.56 Å)"], "bonding": "shortest distance across 1.97 Å (Co–F, the film's atom first); contacts within 1.17 times their covalent radii and 0.7 Å of both atoms' shortest: Co–F 1.7 per nm² at 1.97 Å, Co–Mg 1.7 per nm² at 3.12 Å", "structure": {"cell_A": [[3.027, 0.0, 0.0], [0.0, 19.458, 0.0], [0.0, 0.0, 44.8]], "symbols": "F Mg Mg F F F F Mg Mg F F F F Mg Mg F F F F Mg Mg F F F F Mg Mg F F F F Mg Mg F F F F Mg Mg F F F F Mg Mg F F F F Mg Mg F F F F Mg Mg F F F F Mg Mg F F F F Mg Mg F F F F Mg Mg F F F F Mg Mg F F F F Mg Mg F F F F Mg Mg F F F F Mg Mg F F F F Mg Mg F F F B Co Co B B Co Co B B Co Co B B Co Co B B Co Co B B Co Co B B Co Co B B Co Co B B Co Co B B Co Co B B Co Co B B Co Co B B Co Co B B Co Co B B Co Co B B Co Co B B Co Co B B Co Co B B Co Co B B Co Co B B Co Co B B Co Co B B Co Co B B Co Co B", "substrate_atoms": 108, "positions_from_the_learned_potential_A": [[3.02, 0.01, 6.77], [0.0, 3.24, 8.17], [1.51, 0.0, 7.92], [1.52, 2.02, 7.96], [1.52, 4.47, 7.95], [3.02, 19.45, 9.32], [3.03, 3.25, 10.08], [0.0, 0.0, 11.3], [1.51, 3.24, 11.38], [1.51, 5.2, 11.33], [1.51, 1.29, 11.33], [0.0, 3.24, 12.63], [0.0, 0.0, 13.31], [0.0, 3.24, 14.59], [1.51, 0.0, 14.59], [1.51, 1.96, 14.59], [1.51, 4.52, 14.59], [0.0, 0.0, 15.87], [0.0, 3.24, 16.55], [0.0, 0.0, 17.83], [1.51, 3.24, 17.83], [1.51, 5.21, 17.83], [1.51, 1.28, 17.83], [0.0, 3.24, 19.11], [0.0, 0.0, 19.8], [3.02, 3.24, 21.05], [1.51, 0.01, 21.07], [1.51, 1.97, 21.08], [1.51, 4.52, 21.08], [0.0, 0.09, 22.36], [3.03, 3.26, 23.03], [0.0, 0.01, 24.32], [1.51, 3.21, 24.31], [1.52, 5.18, 24.49], [1.51, 1.26, 24.45], [3.03, 3.15, 25.51], [3.02, 6.49, 6.77], [0.0, 9.73, 8.17], [1.51, 6.49, 7.92], [1.52, 8.5, 7.96], [1.52, 10.96, 7.95], [3.02, 6.48, 9.32], [3.03, 9.73, 10.08], [0.0, 6.49, 11.3], [1.51, 9.73, 11.38], [1.51, 11.69, 11.33], [1.51, 7.77, 11.33], [0.0, 9.73, 12.63], [0.0, 6.49, 13.31], [0.0, 9.73, 14.59], [1.51, 6.49, 14.59], [1.51, 8.45, 14.59], [1.51, 11.01, 14.59], [0.0, 6.49, 15.87], [0.0, 9.73, 16.55], [0.0, 6.49, 17.83], [1.51, 9.73, 17.83], [1.51, 11.69, 17.83], [1.51, 7.77, 17.83], [0.0, 9.73, 19.11], [0.0, 6.49, 19.8], [0.0, 9.73, 21.06], [1.51, 6.47, 21.05], [1.52, 8.44, 21.12], [1.51, 11.02, 21.08], [0.0, 6.41, 22.35], [0.0, 9.78, 23.03], [0.0, 6.42, 24.29], [1.52, 9.67, 24.32], [1.51, 11.69, 24.51], [1.52, 7.65, 24.29], [0.0, 9.32, 25.47], [3.02, 12.98, 6.77], [0.0, 16.22, 8.17], [1.51, 12.97, 7.92], [1.52, 14.99, 7.96], [1.52, 17.44, 7.95], [3.02, 12.97, 9.32], [3.03, 16.22, 10.08], [0.0, 12.97, 11.3], [1.51, 16.22, 11.38], [1.51, 18.17, 11.33], [1.51, 14.26, 11.33], [0.0, 16.22, 12.63], [0.0, 12.97, 13.31], [0.0, 16.22, 14.59], [1.51, 12.97, 14.59], [1.51, 14.94, 14.59], [1.51, 17.49, 14.59], [0.0, 12.97, 15.87], [0.0, 16.22, 16.55], [0.0, 12.97, 17.83], [1.51, 16.22, 17.83], [1.51, 18.18, 17.83], [1.51, 14.25, 17.83], [0.0, 16.22, 19.11], [0.0, 12.97, 19.8], [3.03, 16.22, 21.1], [1.51, 12.98, 21.07], [1.51, 14.93, 21.11], [1.51, 17.5, 21.13], [0.0, 12.95, 22.42], [0.0, 16.17, 23.1], [0.0, 13.0, 24.38], [1.51, 16.31, 24.41], [1.51, 18.26, 24.18], [1.51, 14.29, 24.45], [3.03, 16.72, 25.61], [0.0, 0.29, 38.03], [1.51, 1.63, 38.03], [1.51, 18.77, 37.24], [0.0, 17.4, 37.26], [1.52, 2.45, 36.21], [0.0, 1.03, 36.13], [0.0, 18.04, 35.22], [1.52, 19.43, 35.21], [0.0, 0.32, 34.21], [1.52, 1.73, 34.2], [1.52, 18.75, 33.26], [0.0, 17.35, 33.25], [1.52, 2.42, 32.24], [0.0, 1.03, 32.22], [0.0, 18.05, 31.28], [1.52, 19.45, 31.25], [0.0, 0.33, 30.25], [1.51, 1.72, 30.25], [1.51, 18.73, 29.3], [0.0, 17.33, 29.26], [1.52, 2.37, 28.24], [0.0, 0.96, 28.19], [3.03, 18.04, 27.34], [1.51, 19.4, 27.37], [0.0, 14.88, 38.03], [1.51, 16.22, 38.03], [1.51, 13.91, 37.24], [0.0, 12.54, 37.26], [1.52, 17.04, 36.21], [0.0, 15.63, 36.13], [0.0, 13.17, 35.22], [1.52, 14.57, 35.21], [0.0, 14.92, 34.21], [1.52, 16.32, 34.2], [1.52, 13.88, 33.26], [0.0, 12.49, 33.25], [1.52, 17.02, 32.24], [0.0, 15.62, 32.22], [0.0, 13.19, 31.31], [1.52, 14.59, 31.29], [0.0, 14.93, 30.29], [1.51, 16.33, 30.28], [1.52, 13.87, 29.39], [0.0, 12.49, 29.33], [1.52, 16.94, 28.27], [0.0, 15.56, 28.3], [0.0, 13.27, 27.48], [1.51, 14.58, 27.49], [0.0, 10.02, 38.03], [1.51, 11.36, 38.03], [1.51, 9.04, 37.24], [0.0, 7.67, 37.26], [1.52, 12.18, 36.21], [0.0, 10.76, 36.13], [0.0, 8.31, 35.22], [1.52, 9.7, 35.21], [0.0, 10.05, 34.21], [1.52, 11.46, 34.2], [1.52, 9.02, 33.26], [0.0, 7.62, 33.25], [1.52, 12.15, 32.24], [0.0, 10.76, 32.22], [0.0, 8.31, 31.3], [1.52, 9.71, 31.3], [0.0, 10.06, 30.31], [1.51, 11.46, 30.3], [1.52, 9.02, 29.38], [0.0, 7.62, 29.23], [1.52, 12.1, 28.24], [0.0, 10.77, 28.36], [0.0, 8.52, 27.41], [1.52, 9.86, 27.61], [0.0, 5.15, 38.03], [1.51, 6.49, 38.03], [1.51, 4.18, 37.24], [0.0, 2.81, 37.26], [1.52, 7.31, 36.21], [0.0, 5.9, 36.13], [0.0, 3.45, 35.22], [1.52, 4.84, 35.21], [0.0, 5.19, 34.21], [1.52, 6.59, 34.2], [1.52, 4.15, 33.26], [0.0, 2.76, 33.25], [1.52, 7.29, 32.24], [0.0, 5.89, 32.22], [0.0, 3.45, 31.28], [1.52, 4.86, 31.26], [0.0, 5.21, 30.27], [1.52, 6.6, 30.24], [1.51, 4.14, 29.33], [0.0, 2.71, 29.24], [1.52, 7.29, 28.19], [0.0, 5.89, 28.2], [3.02, 3.56, 27.42], [1.51, 4.9, 27.47]], "relaxed_positions_A": [[3.02, 0.01, 6.77], [0.0, 3.24, 8.17], [1.51, 0.0, 7.92], [1.52, 2.02, 7.96], [1.52, 4.47, 7.95], [3.02, 19.45, 9.32], [3.03, 3.25, 10.08], [0.0, 0.0, 11.3], [1.51, 3.24, 11.38], [1.51, 5.2, 11.33], [1.51, 1.29, 11.33], [0.0, 3.24, 12.63], [0.0, 0.0, 13.31], [0.0, 3.24, 14.59], [1.51, 0.0, 14.59], [1.51, 1.96, 14.59], [1.51, 4.52, 14.59], [0.0, 0.0, 15.87], [0.0, 3.24, 16.55], [0.0, 0.0, 17.83], [1.51, 3.24, 17.83], [1.51, 5.21, 17.83], [1.51, 1.28, 17.83], [0.0, 3.24, 19.11], [0.0, 0.0, 19.8], [3.03, 3.24, 21.07], [1.51, 0.01, 21.08], [1.51, 1.97, 21.06], [1.51, 4.52, 21.05], [0.0, 0.09, 22.35], [3.03, 3.26, 23.03], [0.0, 0.02, 24.32], [1.51, 3.23, 24.33], [1.51, 5.2, 24.44], [1.51, 1.27, 24.4], [3.03, 3.18, 25.52], [3.02, 6.49, 6.77], [0.0, 9.73, 8.17], [1.51, 6.49, 7.92], [1.52, 8.5, 7.96], [1.52, 10.96, 7.95], [3.02, 6.48, 9.32], [3.03, 9.73, 10.08], [0.0, 6.49, 11.3], [1.51, 9.73, 11.38], [1.51, 11.69, 11.33], [1.51, 7.77, 11.33], [0.0, 9.73, 12.63], [0.0, 6.49, 13.31], [0.0, 9.73, 14.59], [1.51, 6.49, 14.59], [1.51, 8.45, 14.59], [1.51, 11.01, 14.59], [0.0, 6.49, 15.87], [0.0, 9.73, 16.55], [0.0, 6.49, 17.83], [1.51, 9.73, 17.83], [1.51, 11.69, 17.83], [1.51, 7.77, 17.83], [0.0, 9.73, 19.11], [0.0, 6.49, 19.8], [0.0, 9.74, 21.07], [1.51, 6.48, 21.07], [1.51, 8.44, 21.1], [1.51, 11.02, 21.06], [0.0, 6.4, 22.35], [0.0, 9.79, 23.02], [0.0, 6.45, 24.29], [1.51, 9.68, 24.33], [1.51, 11.69, 24.48], [1.51, 7.66, 24.21], [0.0, 9.3, 25.47], [3.02, 12.98, 6.77], [0.0, 16.22, 8.17], [1.51, 12.97, 7.92], [1.52, 14.99, 7.96], [1.52, 17.44, 7.95], [3.02, 12.97, 9.32], [3.03, 16.22, 10.08], [0.0, 12.97, 11.3], [1.51, 16.22, 11.38], [1.51, 18.17, 11.33], [1.51, 14.26, 11.33], [0.0, 16.22, 12.63], [0.0, 12.97, 13.31], [0.0, 16.22, 14.59], [1.51, 12.97, 14.59], [1.51, 14.94, 14.59], [1.51, 17.49, 14.59], [0.0, 12.97, 15.87], [0.0, 16.22, 16.55], [0.0, 12.97, 17.83], [1.51, 16.22, 17.83], [1.51, 18.18, 17.83], [1.51, 14.25, 17.83], [0.0, 16.22, 19.11], [0.0, 12.97, 19.8], [3.03, 16.22, 21.12], [1.51, 12.98, 21.1], [1.51, 14.93, 21.1], [1.51, 17.5, 21.11], [0.0, 12.96, 22.42], [0.0, 16.19, 23.11], [0.0, 13.0, 24.42], [1.51, 16.31, 24.44], [1.51, 18.27, 24.18], [1.51, 14.3, 24.43], [3.03, 16.74, 25.62], [-0.0, 0.27, 38.12], [1.51, 1.61, 38.11], [1.51, 18.76, 37.33], [0.0, 17.38, 37.35], [1.51, 2.43, 36.29], [0.0, 1.02, 36.21], [-0.0, 18.02, 35.3], [1.51, 19.42, 35.29], [0.0, 0.31, 34.3], [1.51, 1.71, 34.28], [1.51, 18.73, 33.35], [0.0, 17.33, 33.34], [1.52, 2.41, 32.32], [0.0, 1.01, 32.31], [0.0, 18.03, 31.36], [1.51, 19.44, 31.33], [0.0, 0.31, 30.33], [1.51, 1.72, 30.3], [1.51, 18.72, 29.37], [0.0, 17.31, 29.33], [1.51, 2.36, 28.28], [0.0, 0.94, 28.29], [3.03, 18.03, 27.37], [1.51, 19.4, 27.46], [-0.0, 14.87, 38.12], [1.51, 16.2, 38.11], [1.51, 13.89, 37.33], [0.0, 12.52, 37.35], [1.51, 17.02, 36.29], [0.0, 15.61, 36.21], [-0.0, 13.16, 35.3], [1.51, 14.55, 35.29], [0.0, 14.9, 34.3], [1.51, 16.3, 34.28], [1.51, 13.87, 33.35], [0.0, 12.47, 33.34], [1.52, 17.0, 32.32], [0.0, 15.6, 32.31], [0.0, 13.17, 31.39], [1.51, 14.58, 31.36], [0.0, 14.92, 30.37], [1.51, 16.34, 30.33], [1.51, 13.86, 29.44], [0.0, 12.48, 29.39], [1.51, 16.94, 28.33], [0.0, 15.55, 28.38], [0.0, 13.26, 27.53], [1.51, 14.57, 27.56], [-0.0, 10.0, 38.12], [1.51, 11.34, 38.11], [1.51, 9.03, 37.33], [0.0, 7.65, 37.35], [1.51, 12.16, 36.29], [0.0, 10.75, 36.21], [-0.0, 8.29, 35.3], [1.51, 9.69, 35.29], [0.0, 10.04, 34.3], [1.51, 11.44, 34.28], [1.51, 9.0, 33.35], [0.0, 7.6, 33.34], [1.52, 12.14, 32.32], [0.0, 10.74, 32.31], [0.0, 8.28, 31.37], [1.51, 9.7, 31.36], [0.0, 10.05, 30.39], [1.51, 11.47, 30.35], [1.51, 9.0, 29.45], [0.0, 7.61, 29.3], [1.51, 12.08, 28.29], [0.0, 10.75, 28.45], [0.0, 8.5, 27.48], [1.51, 9.9, 27.69], [-0.0, 5.14, 38.12], [1.51, 6.47, 38.11], [1.51, 4.16, 37.33], [0.0, 2.79, 37.35], [1.51, 7.3, 36.29], [0.0, 5.88, 36.21], [-0.0, 3.43, 35.3], [1.51, 4.82, 35.29], [0.0, 5.17, 34.3], [1.51, 6.57, 34.28], [1.51, 4.14, 33.35], [0.0, 2.74, 33.34], [1.52, 7.27, 32.32], [0.0, 5.87, 32.31], [0.0, 3.43, 31.36], [1.51, 4.85, 31.33], [0.0, 5.19, 30.35], [1.51, 6.6, 30.29], [1.51, 4.13, 29.4], [0.0, 2.7, 29.31], [1.51, 7.26, 28.23], [0.0, 5.87, 28.32], [3.03, 3.54, 27.46], [1.51, 4.92, 27.57]], "largest_force_eV_per_A": 0.062}, "run_times": ["structure search with the learned potential PET-MAD and D3 (204 atoms): 374 s on 16 vCPUs (AMD EPYC).", "r²SCAN+rVV10 potentials and edges of a bulk crystal in our DFT code (6 atoms): 3 s on 16 vCPUs (AMD EPYC).", "HSE06 band edges of a bulk crystal in our DFT code (6 atoms): 5 s on 16 vCPUs (Intel Xeon).", "r²SCAN+rVV10 relaxation of a slab in our DFT code, 5 runs (96 to 204 atoms): 144 to 1,621 s each on 16 vCPUs (Intel Xeon).", "r²SCAN+rVV10 single point of a slab in our DFT code, 5 runs (96 to 204 atoms): 92 to 1,225 s each on 16 vCPUs (AMD EPYC, Intel Xeon)."]}